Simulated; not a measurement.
{"title": "Diffusion of Na through Ta₂C, as an interstitial", "series": ["Guests in Ta₂C, between the sites", "Na in conducting carbides, between the sites"], "method": "Plane-wave PAW DFT in our DFT code, in a neutral periodic cell of the ideal crystal, of fixed size, at 0 K, with no zero-point energy or spin–orbit coupling. The learned potential PET-OMat-S 1.0 proposed starting structures, and gives none of the values. r²SCAN relaxed them with quicker settings: a 2×2×2 k-mesh, a smearing of 0.2 eV, coarser grids, larger cores for a host's late metals, and plane waves that fade out around 390 eV. r²SCAN's energies are single points at those structures, on a 6×6×6 mesh (interpolated from a coarser one) with that cutoff at 390 eV and a search for lower electronic and magnetic states, and are extrapolated from a smearing of 0.1 eV to none. PBEsol, RPBE and optB86b-vdW gave single points on the coarse mesh, with spin only where r²SCAN has moments and with those structures stretched to each one's own lattice, and take r²SCAN's correction for the mesh. Tantalum has 13 valence electrons.", "search": "The potential found 15 forms and tried 77 paths between them. r²SCAN then made 17 relaxations, screened the saddles that could matter by single points, and made 9 climbing-image elastic bands, from bent starts. No saddle's vibrations were calculated. The search lets the guest push out a host atom that stays near, but adds no other defect to the ideal crystal. This is diffusion through the perfect lattice, while in a real film grain boundaries are often much faster.", "definitions": "The migration barrier is the highest saddle of the lowest path found on which the guest can travel without end, over the defect's lowest form. The highest saddle over the guest's own element is the solution energy plus the barrier. The guest comes from body-centred cubic Na. The host's formation energy takes its carbon from diamond. A relaxation volume is by how much the defect would swell the crystal at a fixed shape (which the bulk modulus also assumes), and directions are on the conventional cell's three axes.", "known_errors": "Interstitials' barriers in compounds haven't been checked against measurements. In tests, a final mesh 1.6 times as dense moved 9 barriers by 0.01 eV on average (0.4% of their size, and 0.03 eV at most), and 21 vacancies' formation energies by 0.03 eV on average (1.4% of their size, and 0.13 eV at most). Cells of twice the size moved 14 barriers by 0.09 eV on average (3.0% of their size, and 0.39 eV at most), and 12 vacancies' formation energies by 0.07 eV on average (2.3% of their size, and 0.29 eV at most). VASP in our DFT code's place moved 7 barriers by 0.01 eV on average (0.3% of their size, and 0.02 eV at most), and 4 vacancies' formation energies by 0.01 eV on average (0.3% of their size, and 0.02 eV at most). The search can miss a lower path or form. Of 53 routes that a test searched again, twice as hard and with other potentials, 4 ended with a saddle or a resting form over 0.1 eV lower, and 2 with one that much higher, by up to 23% of the barrier. ", "host": {"name": "Ta₂C", "structure": "anti-CdI₂ type", "space_group": "P-3m1 (164)", "r²SCAN lattice constants, Å": [3.11, 3.11, 4.942], "r²SCAN bulk modulus, GPa": 270, "supercell": "108 sites, at least 11.85 Å from their images", "formation energy, eV per atom": {"r²SCAN": -0.73, "PBEsol": -0.67, "RPBE": -0.66, "optB86b-vdW": -0.66}, "r²SCAN mean Bader charges, e": {"Ta": 1.0, "C": -2.01}, "r²SCAN chemical potentials, in eV from the pure elements'": {"Ta-rich": {"Ta": 0.0, "C": -2.19}, "C-rich": {"Ta": -1.1, "C": 0.0}}}, "values": {"migration barrier, eV": {"r²SCAN": 1.86, "PBEsol": 1.86, "RPBE": 1.81, "optB86b-vdW": 1.84}, "solution energy, eV": {"r²SCAN": 8.52, "PBEsol": 8.33, "RPBE": 8.51, "optB86b-vdW": 8.27}, "highest saddle over the guest's own element, eV": {"r²SCAN": 10.38, "PBEsol": 10.19, "RPBE": 10.32, "optB86b-vdW": 10.11}, "directions": "That barrier is for travel within the (0 0 1) plane or any equivalent.", "migration barrier in all three dimensions (an upper bound), eV": {"r²SCAN": 4.54, "PBEsol": 4.23, "RPBE": 4.11, "optB86b-vdW": 4.08}, "agreement": "r²SCAN, PBEsol, RPBE and optB86b-vdW put the migration barrier from 1.81 to 1.86 eV, a spread of 3% of r²SCAN's value."}, "rates": {"about": "Each is log₁₀ of a rate in s⁻¹, as ν exp(−E/kT) with that functional's energy. ν is 6.3 THz, the frequency in a sine-shaped well of the limiting hop's r²SCAN height, length and mass. That leaves out the entropy and the number of equivalent hops, which can add two or more decades, and an error of 0.1 eV is 0.75 decades at 400 °C.", "one interstitial's passages over the highest saddle": {"100 °C": {"r²SCAN": -12.3, "PBEsol": -12.3, "RPBE": -11.6, "optB86b-vdW": -12.1}, "400 °C": {"r²SCAN": -1.1, "PBEsol": -1.1, "RPBE": -0.7, "optB86b-vdW": -1.0}, "800 °C": {"r²SCAN": 4.1, "PBEsol": 4.1, "RPBE": 4.3, "optB86b-vdW": 4.1}}}, "the lowest form, in r²SCAN": {"form": "The guest lies off the sites, 2.17 Å from the nearest.", "guest's nearest atoms' distances, Å": {"Ta": [2.38, 2.38, 2.38, 2.38, 2.38, 2.38], "C": [2.44, 2.44]}, "guest's Bader charge, e": 0.59, "guest's Bader volume, Å³": 5.4, "guest's moment, μB": 0.0, "relaxation volume, Å³": 16.1, "atoms around the guest (x y z from it, Å)": "Ta 1.70 0.98 1.34; Ta 0.00 -1.96 1.34; Ta 1.70 -0.98 -1.34; Ta -1.70 0.98 1.34; Ta -1.70 -0.98 -1.34; Ta 0.00 1.96 -1.34; C 0.00 0.00 2.44; C 0.00 0.00 -2.44"}, "the highest saddle, in r²SCAN": {"on a hop in which": "the guest moves 3.11 Å", "guest's nearest atoms' distances, Å": {"Ta": [2.18, 2.18, 2.22, 2.48], "C": [2.37, 2.78, 2.78]}, "guest's Bader charge, e": 0.63, "guest's Bader volume, Å³": 5.7, "guest's moment, μB": 0.0, "relaxation volume, Å³": 17.8, "atoms around the guest (x y z from it, Å)": "Ta -0.41 1.99 0.81; Ta 1.51 -1.35 0.81; Ta -0.40 -0.23 -2.17; C 1.21 0.70 1.91; Ta -2.06 -1.19 0.73; C -1.88 0.72 1.91; C -0.32 -1.99 1.91; Ta -0.32 -0.19 3.13; Ta 2.75 1.58 0.69; Ta 1.20 2.48 -1.77; Ta 2.75 -0.20 -1.77; C 1.24 0.71 -3.10"}, "path": {"about": "Energies here are r²SCAN's with the quicker settings, over form A, which is the lowest with the final ones. These hops can be repeated without end, and each round advances the guest by 1.56 Å along [1 1 0] on average.", "forms": {"A": {"energy, eV": 0.0, "form": "The guest lies off the sites, 2.17 Å from the nearest."}}, "hops": [{"from": "A", "to": "A", "in which": "the guest moves 3.11 Å", "top, eV": 1.85}]}, "run_times": ["r²SCAN relaxation of the perfect supercell, in our DFT code (108 atoms): 64 s on 16 vCPUs (AMD EPYC).", "r²SCAN single points at the full cutoff, on the fine mesh with a search for lower electronic states, and on the coarse mesh, in our DFT code (108 atoms): 641 s on 16 vCPUs (AMD EPYC).", "single points in PBEsol, RPBE, optB86b-vdW, in our DFT code (108 atoms): 114 s on 8 vCPUs (AMD EPYC).", "relaxations of a reference crystal or molecule in each functional, in our DFT code, 8 runs (1 to 8 atoms): 4 to 23 s each on 8 vCPUs (AMD EPYC).", "a search for forms and paths with the learned potential PET-OMat-S 1.0, which only proposes structures (109 atoms): 1,324 s on 8 vCPUs (AMD EPYC).", "a stretch of the search for the lowest path, which is many r²SCAN relaxations and elastic bands, in our DFT code (109 atoms): 185 s on one H100.", "r²SCAN single points at the full cutoff, on the fine mesh with a search for lower electronic states, and on the coarse mesh, in our DFT code, 3 runs (109 atoms): 26 to 34 s each on one H100.", "single points in PBEsol, RPBE, optB86b-vdW, in our DFT code (109 atoms): 19 s on one H100."]}